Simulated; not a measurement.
{"material": "F-43m InAs(110) on Fm-3m TbN(100)", "family": "junctions of semiconductors and insulators", "design": {"substrate": "TbN", "film": "InAs", "fit": 1}, "method": "One abrupt interface between two stoichiometric slabs in vacuum, at 0 K, with the film strained to the substrate. Indices are on the axes of each space group's standard setting. Each crystal was relaxed beforehand in r²SCAN+rVV10 in VASP. The learned potential PET-MAD ranked its faces and endings, and with D3 chose the arrangement, and but for magnetic metals and some other magnets set the film's thinning and inner displacements and each slab's far face, which DFT holds as they are. r²SCAN+rVV10 in our DFT code (PAW, 480 eV, dipole correction) relaxed up to 6 Å on each side of the interface, and the same atoms of each slab alone, for up to three pairs of endings. The values are those of the pair with the highest work of separation less the cost of its two cuts, which is the potential's less what the bare slabs gain in DFT. Band edges are those of the unstrained bulk crystals in HSE06, plus any spin–orbit shift from r²SCAN in VASP, lined up by the atoms' potentials in each slab's middle, and followed to the interface along any field there.", "check_against_measurements": {"summary": "The valence offsets were compared with published measurements on 103 pairs, whatever face was measured, and the conduction offsets on 40, many of them derived from measured gaps. They were 0.91 and 0.93 eV off (root mean square). Half of the valence offsets were within 0.38 eV, but 19 missed by over 1 eV, and the worst by 3.9 eV. Sorted afterwards, those with a face that is said to be made neutral by a partly filled plane, or with a warning of a field, did no better than predicting no change, and those with a gap of over 6 eV were about 1.2 eV off. The work and the dipole are unchecked. About a fifth of the library was added after this comparison: most of its magnets, ordered alloys and semimetals, every crystal of over 24 atoms, and those with Pr, Nd or a noble gas.", "properties": {"valence offset": {"bar": "missed, with a mean error in a change of 0.92 eV, against a bar of 0.35 and 1.76 for predicting no change", "least_change_taken_as_resolved": "0.95 eV"}, "conduction offset": {"bar": "missed, with a mean error in a change of 0.70 eV, against a bar of 0.35 and 1.42 for predicting no change", "least_change_taken_as_resolved": "0.95 eV"}}}, "known_limit": "Where our DFT code holds a lanthanide's 4f shell in the core, it uses pslibrary's PAW files with an added f projector. That projector was set by agreement with VASP, so a repeat in VASP isn't wholly independent. Our DFT code often warns that a k-mesh, which is shifted off Γ, lacks the crystal's symmetry. For 107 bulk crystals with that warning, the HSE06 gaps were within 0.1 eV of VASP's. Its effect on the slabs is untested.", "warnings": ["The 4f electrons of Tb are held in the core, as for a trivalent atom, by pslibrary's PAW files with an added f projector that was set by agreement with VASP.", "Nothing tests how far the two crystals would react in time, or whether this interface could be grown. Other faces, endings or oxygen contents can give very different values."], "caution": "Some of these results are doubtful; see the notes after them.", "substrate": {"formula": "TbN", "space_group": "Fm-3m", "lattice_lengths_A": [4.916, 4.916, 4.916], "face": "(100)", "cells_in_the_ending": 1, "outer_planes_before_relaxing": "TbN, TbN at 2.5 Å", "on_the_relaxed_bare_face": "each element's outermost atom lies at a depth of 0.0 Å for Tb and 0.1 Å for N", "hse06_gap_eV": 0.73, "r2scan_rvv10_gap_without_spin_orbit_coupling_eV": 0.28, "spin_orbit_coupling_included": true, "bare_ionisation_energy_eV": 3.82, "bare_electron_affinity_eV": 3.09}, "film": {"formula": "InAs", "space_group": "F-43m", "lattice_lengths_A": [6.088, 6.088, 6.088], "face": "(110)", "cells_in_the_ending": 1, "outer_planes_before_relaxing": "InAs, InAs at 2.2 Å", "on_the_relaxed_bare_face": "each element's outermost atom lies at a depth of 0.0 Å for As and 0.7 Å for In", "note": "The lattice lengths are the unstrained crystal's, and the bare levels the strained film's.", "hse06_gap_eV": 0.29, "r2scan_rvv10_gap_without_spin_orbit_coupling_eV": 0.12, "spin_orbit_coupling_included": true, "bare_ionisation_energy_eV": 5.18, "bare_electron_affinity_eV": 4.89}, "fit": "4 cells of InAs(110) on 9 of TbN(100), with [1-11] along [011], in 108.7 Å² and 250 atoms; the film is strained by +4.9% and −1.1% in the plane and −1.4% along its normal", "values": {"valence_offset_eV": 0.09, "conduction_offset_eV": -0.35, "work_of_separation_J_per_m2": 0.61, "shortest_distance_across_A": 2.31, "interface_dipole_eV": 1.45, "alignment": "between types I and II, as the two valence edges are nearly level"}, "standard_errors": {"valence_offset_eV": 0.2, "conduction_offset_eV": 0.2, "interface_dipole_eV": 0.2}, "definitions": {"valence_offset_eV": "The film's valence edge less the substrate's.", "conduction_offset_eV": "The film's conduction edge less the substrate's.", "work_of_separation_J_per_m2": "The energy to part the interface into two relaxed slabs, with the film still strained.", "shortest_distance_across_A": "The shortest distance between an atom of the substrate and one of the film.", "interface_dipole_eV": "How far joining raises the film's levels against the substrate's, from where a common vacuum level puts them.", "standard_errors": "Rough allowances for tied endings, a field in a slab, charge in r²SCAN's bands or a semimetal's gap on the k-mesh. They aren't statistical, and leave out the method's own error."}, "search": ["the learned potential PET-MAD, with D3's dispersion, relaxed 32 placings, and has a work of separation of 0.73 J/m² for this one", "TbN ends, before relaxing and in one cell of its face, in TbN, TbN at 2.5 Å", "InAs ends, before relaxing and in one cell of its face, in InAs, InAs at 2.2 Å", "the potential has no spin, and was given Y in place of Tb"], "other_endings": [], "bonding": "shortest distance across 2.31 Å (In–N, the film's atom first); contacts within 1.17 times their covalent radii and 0.7 Å of both atoms' shortest: In–N 1.8 per nm² at 2.31–2.36 Å, As–Tb 4.6 per nm² at 2.95–3.32 Å, In–Tb 1.8 per nm² at 3.74–3.93 Å", "structure": {"cell_A": [[-10.427, 0.0, 0.0], [-3.476, -10.427, 0.0], [0.0, 0.0, 57.6]], "symbols": "Tb N Tb N Tb N Tb N Tb N Tb N Tb N Tb N Tb N Tb N Tb N Tb N Tb N Tb N Tb N Tb N Tb N Tb N Tb N Tb N Tb N Tb N Tb N Tb N Tb N Tb N Tb N Tb N Tb N Tb N Tb N Tb N Tb N Tb N Tb N Tb N Tb N Tb N Tb N Tb N Tb N Tb N Tb N Tb N Tb N Tb N Tb N Tb N Tb N Tb N Tb N Tb N Tb N Tb N Tb N Tb N Tb N Tb N Tb N Tb N Tb N Tb N Tb N Tb N Tb N Tb N Tb N Tb N Tb N Tb N Tb N Tb N Tb N Tb N Tb N Tb N Tb N Tb N Tb N Tb N Tb N In As In As In As In As In As In As In As In As In As In As In As In As In As In As In As In As In As In As In As In As In As In As In As In As In As In As In As In As In As In As In As In As In As In As In As In As In As In As In As In As In As In As In As In As", "substrate_atoms": 162, "positions_from_the_learned_potential_A": [[-10.43, -6.95, 6.97], [-8.69, -5.22, 7.0], [-8.69, -5.21, 9.34], [-10.43, -6.95, 9.32], [-6.95, -3.48, 11.78], [-8.69, -5.21, 11.78], [-8.69, -5.21, 14.24], [-10.43, -3.48, 14.24], [-10.43, -6.95, 16.7], [-8.69, -5.21, 16.7], [-8.69, -5.21, 19.16], [-6.95, -6.95, 19.16], [-10.43, -6.95, 21.62], [-8.69, -5.21, 21.62], [-8.68, -5.21, 24.08], [-10.41, -6.97, 24.11], [-10.46, -6.9, 26.52], [-8.79, -5.15, 26.33], [-10.43, -3.48, 6.97], [-8.69, -1.74, 7.0], [-8.69, -1.74, 9.34], [-10.43, -3.48, 9.32], [-6.95, -0.0, 11.78], [-8.69, -1.74, 11.78], [-8.69, -1.74, 14.24], [-0.0, -0.0, 14.24], [-10.43, -3.48, 16.7], [-8.69, -1.74, 16.7], [-8.69, -1.74, 19.16], [-6.95, -3.48, 19.16], [-10.43, -3.48, 21.62], [-8.69, -1.74, 21.62], [-8.68, -1.74, 24.05], [-10.41, -3.44, 24.08], [-10.45, -3.48, 26.47], [-8.63, -1.7, 26.76], [-6.95, -6.95, 6.97], [-5.22, -5.22, 7.0], [-5.21, -5.21, 9.34], [-6.96, -6.95, 9.32], [-3.48, -3.48, 11.78], [-5.21, -5.21, 11.78], [-5.21, -5.21, 14.24], [-6.95, -3.48, 14.24], [-6.95, -6.95, 16.7], [-5.21, -5.21, 16.7], [-5.21, -5.21, 19.16], [-3.48, -6.95, 19.16], [-6.95, -6.95, 21.62], [-5.21, -5.21, 21.62], [-5.21, -5.21, 24.05], [-6.98, -6.98, 24.07], [-6.89, -6.95, 26.49], [-5.24, -5.26, 26.34], [-6.95, -3.48, 6.97], [-5.22, -1.74, 7.0], [-5.21, -1.74, 9.34], [-6.96, -3.48, 9.32], [-3.48, -0.0, 11.78], [-5.21, -1.74, 11.78], [-5.21, -1.74, 14.24], [-6.95, -0.0, 14.24], [-6.95, -3.48, 16.7], [-5.21, -1.74, 16.7], [-5.21, -1.74, 19.16], [-3.48, -3.48, 19.16], [-6.95, -3.48, 21.62], [-5.21, -1.74, 21.62], [-5.21, -1.75, 24.07], [-6.98, -3.45, 24.12], [-6.91, -3.52, 26.54], [-5.23, -1.7, 26.36], [-6.95, -0.0, 6.97], [-8.69, -8.69, 7.0], [-8.69, -8.69, 9.34], [-6.96, -0.0, 9.32], [-6.95, -6.95, 11.78], [-8.69, -8.69, 11.78], [-8.69, -8.69, 14.24], [-10.43, -6.95, 14.24], [-6.95, 0.0, 16.7], [-8.69, -8.69, 16.7], [-8.69, -8.69, 19.16], [-3.48, 0.0, 19.16], [-6.95, 0.0, 21.62], [-8.69, -8.69, 21.62], [-8.67, -8.68, 24.08], [-6.96, -0.0, 24.1], [-10.4, -10.42, 26.48], [-8.63, -8.73, 26.64], [-3.48, -6.95, 6.97], [-1.74, -5.22, 7.0], [-12.16, -5.21, 9.34], [-3.48, -6.95, 9.32], [-10.43, -3.48, 11.78], [-12.17, -5.21, 11.78], [-12.17, -5.21, 14.24], [-3.48, -3.48, 14.24], [-3.48, -6.95, 16.7], [-1.74, -5.21, 16.7], [-1.74, -5.21, 19.16], [-10.43, -6.95, 19.16], [-3.48, -6.95, 21.62], [-1.74, -5.21, 21.62], [-1.74, -5.21, 24.06], [-3.48, -6.93, 24.06], [-3.47, -6.96, 26.44], [-12.14, -5.21, 26.41], [-3.48, -3.48, 6.97], [-1.74, -1.74, 7.0], [-1.73, -1.74, 9.34], [-3.48, -3.48, 9.32], [-0.0, -0.0, 11.78], [-1.74, -1.74, 11.78], [-1.74, -1.74, 14.24], [-3.48, -0.0, 14.24], [-3.48, -3.48, 16.7], [-1.74, -1.74, 16.7], [-1.74, -1.74, 19.16], [-10.43, -3.48, 19.16], [-3.48, -3.48, 21.62], [-1.74, -1.74, 21.62], [-1.72, -1.74, 24.04], [-3.49, -3.5, 24.03], [-3.47, -3.47, 26.46], [-1.8, -1.81, 26.28], [-3.48, -0.0, 6.97], [-5.22, -8.69, 7.0], [-5.21, -8.69, 9.34], [-3.48, -0.0, 9.32], [-3.48, -6.95, 11.78], [-5.21, -8.69, 11.78], [-5.21, -8.69, 14.24], [-6.95, -6.95, 14.24], [-3.48, 0.0, 16.7], [-5.21, -8.69, 16.7], [-5.21, -8.69, 19.16], [-0.0, 0.0, 19.16], [-3.48, 0.0, 21.62], [-5.21, -8.69, 21.62], [-5.22, -8.69, 24.06], [-6.97, -10.4, 24.09], [-3.42, -0.07, 26.48], [-5.2, -8.68, 26.38], [-10.43, -0.0, 6.97], [-12.17, -8.69, 7.0], [-12.16, -8.69, 9.34], [-0.01, -0.0, 9.32], [-10.43, -6.95, 11.78], [-12.17, -8.69, 11.78], [-12.17, -8.69, 14.24], [-3.48, -6.95, 14.24], [0.0, 0.0, 16.7], [-12.17, -8.69, 16.7], [-12.17, -8.69, 19.16], [-6.95, 0.0, 19.16], [0.0, 0.0, 21.62], [-12.17, -8.69, 21.62], [-12.15, -8.69, 24.04], [-10.42, -0.04, 24.07], [-3.51, -10.35, 26.47], [-12.27, -8.69, 26.27], [-5.27, -5.92, 49.91], [-4.29, -3.59, 50.63], [-5.03, -2.38, 48.38], [-7.66, -2.43, 48.27], [-5.03, -6.26, 46.14], [-4.19, -3.69, 46.2], [-5.02, -2.37, 44.06], [-7.65, -2.41, 44.06], [-8.49, -8.89, 41.93], [-4.18, -3.72, 41.93], [-5.02, -2.37, 39.81], [-7.65, -10.23, 39.81], [-5.02, -6.28, 37.69], [-4.18, -3.72, 37.69], [-5.02, -2.37, 35.57], [-7.65, -2.41, 35.57], [-5.02, -6.25, 33.51], [-4.21, -3.68, 33.42], [-5.06, -2.24, 31.34], [-7.7, -2.38, 31.21], [-5.2, -6.16, 29.84], [-4.36, -3.74, 29.27], [-1.79, -3.31, 49.91], [-0.81, -0.98, 50.63], [-5.03, -10.2, 48.38], [-7.66, -10.26, 48.27], [-1.55, -3.65, 46.14], [-0.72, -1.09, 46.2], [-5.02, -10.19, 44.06], [-7.65, -10.23, 44.06], [-5.02, -6.28, 41.93], [-0.7, -1.11, 41.93], [-5.02, -10.19, 39.81], [-4.18, -7.63, 39.81], [-1.54, -3.67, 37.69], [-0.7, -1.11, 37.69], [-5.02, -10.19, 35.57], [-7.65, -10.23, 35.57], [-1.58, -3.69, 33.5], [-0.72, -1.15, 33.48], [-5.04, -10.25, 31.39], [-7.67, -10.15, 31.13], [-1.81, -3.51, 29.76], [-0.93, -1.08, 29.17], [-8.74, -0.71, 49.91], [-11.24, -8.8, 50.63], [-11.98, -7.6, 48.38], [-4.18, -7.65, 48.27], [-8.5, -1.05, 46.14], [-11.14, -8.91, 46.2], [-11.97, -7.58, 44.06], [-4.18, -7.63, 44.06], [-1.54, -3.67, 41.93], [-11.13, -8.93, 41.93], [-11.97, -7.58, 39.81], [-11.13, -5.02, 39.81], [-8.49, -1.07, 37.69], [-11.13, -8.93, 37.69], [-11.97, -7.58, 35.57], [-4.18, -7.63, 35.57], [-8.51, -1.09, 33.43], [-11.08, -8.99, 33.51], [-11.86, -7.74, 31.37], [-4.07, -7.75, 31.49], [-8.7, -1.17, 29.05], [-11.31, -8.86, 29.06], [-8.74, -8.53, 49.91], [-7.77, -6.19, 50.63], [-8.51, -4.99, 48.38], [-11.14, -5.04, 48.27], [-8.5, -8.87, 46.14], [-7.67, -6.3, 46.2], [-8.49, -4.98, 44.06], [-11.13, -5.02, 44.06], [-8.49, -1.07, 41.93], [-7.65, -6.32, 41.93], [-8.49, -4.98, 39.81], [-7.65, -2.41, 39.81], [-8.49, -8.89, 37.69], [-7.65, -6.32, 37.69], [-8.49, -4.98, 35.57], [-11.13, -5.02, 35.57], [-8.45, -8.92, 33.4], [-7.65, -6.33, 33.46], [-8.48, -4.92, 31.4], [-11.1, -5.13, 31.41], [-8.67, -8.68, 29.05], [-7.7, -6.16, 29.2]], "relaxed_positions_A": [[-10.43, -6.95, 6.97], [-8.69, -5.22, 7.0], [-8.69, -5.21, 9.34], [-10.43, -6.95, 9.32], [-6.95, -3.48, 11.78], [-8.69, -5.21, 11.78], [-8.69, -5.21, 14.24], [-10.43, -3.48, 14.24], [-10.43, -6.95, 16.7], [-8.69, -5.21, 16.7], [-8.69, -5.21, 19.16], [-6.95, -6.95, 19.16], [-10.43, -6.95, 21.62], [-8.69, -5.21, 21.62], [-8.67, -5.22, 24.1], [-10.41, -6.97, 24.12], [-10.46, -6.88, 26.54], [-8.81, -5.16, 26.35], [-10.43, -3.48, 6.97], [-8.69, -1.74, 7.0], [-8.69, -1.74, 9.34], [-10.43, -3.48, 9.32], [-6.95, 0.0, 11.78], [-8.69, -1.74, 11.78], [-8.69, -1.74, 14.24], [0.0, 0.0, 14.24], [-10.43, -3.48, 16.7], [-8.69, -1.74, 16.7], [-8.69, -1.74, 19.16], [-6.95, -3.48, 19.16], [-10.43, -3.48, 21.62], [-8.69, -1.74, 21.62], [-8.68, -1.74, 24.05], [-10.4, -3.44, 24.1], [-10.45, -3.48, 26.48], [-8.63, -1.71, 26.8], [-6.95, -6.95, 6.97], [-5.22, -5.22, 7.0], [-5.21, -5.21, 9.34], [-6.96, -6.95, 9.32], [-3.48, -3.48, 11.78], [-5.21, -5.21, 11.78], [-5.21, -5.21, 14.24], [-6.95, -3.48, 14.24], [-6.95, -6.95, 16.7], [-5.21, -5.21, 16.7], [-5.21, -5.21, 19.16], [-3.48, -6.95, 19.16], [-6.95, -6.95, 21.62], [-5.21, -5.21, 21.62], [-5.21, -5.21, 24.07], [-6.97, -6.98, 24.09], [-6.88, -6.96, 26.52], [-5.24, -5.28, 26.37], [-6.95, -3.48, 6.97], [-5.22, -1.74, 7.0], [-5.21, -1.74, 9.34], [-6.96, -3.48, 9.32], [-3.48, 0.0, 11.78], [-5.21, -1.74, 11.78], [-5.21, -1.74, 14.24], [-6.95, 0.0, 14.24], [-6.95, -3.48, 16.7], [-5.21, -1.74, 16.7], [-5.21, -1.74, 19.16], [-3.48, -3.48, 19.16], [-6.95, -3.48, 21.62], [-5.21, -1.74, 21.62], [-5.21, -1.75, 24.09], [-6.97, -3.46, 24.14], [-6.9, -3.53, 26.58], [-5.25, -1.7, 26.38], [-6.95, -0.0, 6.97], [-8.69, -8.69, 7.0], [-8.69, -8.69, 9.34], [-6.96, -0.0, 9.32], [-6.95, -6.95, 11.78], [-8.69, -8.69, 11.78], [-8.69, -8.69, 14.24], [-10.43, -6.95, 14.24], [-6.95, 0.0, 16.7], [-8.69, -8.69, 16.7], [-8.69, -8.69, 19.16], [-3.48, 0.0, 19.16], [-6.95, 0.0, 21.62], [-8.69, -8.69, 21.62], [-8.67, -8.68, 24.09], [-6.95, -0.01, 24.12], [-10.38, -10.44, 26.5], [-8.63, -8.74, 26.67], [-3.48, -6.95, 6.97], [-1.74, -5.22, 7.0], [-12.16, -5.21, 9.34], [-3.48, -6.95, 9.32], [-10.43, -3.48, 11.78], [-12.17, -5.21, 11.78], [-12.17, -5.21, 14.24], [-3.48, -3.48, 14.24], [-3.48, -6.95, 16.7], [-1.74, -5.21, 16.7], [-1.74, -5.21, 19.16], [-10.43, -6.95, 19.16], [-3.48, -6.95, 21.62], [-1.74, -5.21, 21.62], [-1.74, -5.21, 24.06], [-3.47, -6.92, 24.08], [-3.46, -6.96, 26.45], [-12.15, -5.2, 26.43], [-3.48, -3.48, 6.97], [-1.74, -1.74, 7.0], [-1.73, -1.74, 9.34], [-3.48, -3.48, 9.32], [0.0, 0.0, 11.78], [-1.74, -1.74, 11.78], [-1.74, -1.74, 14.24], [-3.48, 0.0, 14.24], [-3.48, -3.48, 16.7], [-1.74, -1.74, 16.7], [-1.74, -1.74, 19.16], [-10.43, -3.48, 19.16], [-3.48, -3.48, 21.62], [-1.74, -1.74, 21.62], [-1.72, -1.74, 24.06], [-3.49, -3.51, 24.04], [-3.46, -3.48, 26.48], [-1.83, -1.83, 26.31], [-3.48, -0.0, 6.97], [-5.22, -8.69, 7.0], [-5.21, -8.69, 9.34], [-3.48, -0.0, 9.32], [-3.48, -6.95, 11.78], [-5.21, -8.69, 11.78], [-5.21, -8.69, 14.24], [-6.95, -6.95, 14.24], [-3.48, 0.0, 16.7], [-5.21, -8.69, 16.7], [-5.21, -8.69, 19.16], [0.0, 0.0, 19.16], [-3.48, 0.0, 21.62], [-5.21, -8.69, 21.62], [-5.22, -8.69, 24.06], [-6.96, -10.41, 24.11], [-3.42, -0.08, 26.52], [-5.21, -8.68, 26.39], [-10.43, -0.0, 6.97], [-12.17, -8.69, 7.0], [-12.16, -8.69, 9.34], [-0.01, -0.0, 9.32], [-10.43, -6.95, 11.78], [-12.17, -8.69, 11.78], [-12.17, -8.69, 14.24], [-3.48, -6.95, 14.24], [0.0, 0.0, 16.7], [-12.17, -8.69, 16.7], [-12.17, -8.69, 19.16], [-6.95, 0.0, 19.16], [0.0, 0.0, 21.62], [-12.17, -8.69, 21.62], [-12.14, -8.69, 24.06], [-10.42, -0.04, 24.08], [-3.5, -10.33, 26.49], [-12.3, -8.69, 26.29], [-5.28, -5.93, 49.95], [-4.3, -3.6, 50.67], [-5.04, -2.39, 48.42], [-7.67, -2.44, 48.31], [-5.04, -6.27, 46.18], [-4.2, -3.7, 46.24], [-5.03, -2.38, 44.1], [-7.66, -2.42, 44.1], [-8.5, -8.89, 41.98], [-4.19, -3.73, 41.98], [-5.03, -2.38, 39.85], [-7.66, -10.24, 39.85], [-5.03, -6.29, 37.73], [-4.19, -3.73, 37.73], [-5.03, -2.38, 35.61], [-7.66, -2.42, 35.61], [-5.02, -6.26, 33.52], [-4.23, -3.68, 33.46], [-5.05, -2.22, 31.37], [-7.7, -2.37, 31.23], [-5.22, -6.09, 29.86], [-4.36, -3.69, 29.3], [-1.8, -3.32, 49.95], [-0.82, -0.99, 50.67], [-5.04, -10.21, 48.42], [-7.67, -10.26, 48.31], [-1.56, -3.66, 46.18], [-0.73, -1.1, 46.24], [-5.03, -10.2, 44.1], [-7.66, -10.24, 44.1], [-5.03, -6.29, 41.98], [-0.71, -1.12, 41.98], [-5.03, -10.2, 39.85], [-4.19, -7.64, 39.85], [-1.55, -3.68, 37.73], [-0.71, -1.12, 37.73], [-5.03, -10.2, 35.61], [-7.66, -10.24, 35.61], [-1.59, -3.7, 33.51], [-0.73, -1.15, 33.53], [-5.03, -10.23, 31.42], [-7.68, -10.12, 31.15], [-1.82, -3.47, 29.76], [-0.95, -1.04, 29.19], [-8.75, -0.72, 49.95], [-11.25, -8.81, 50.67], [-11.99, -7.61, 48.42], [-4.19, -7.66, 48.31], [-8.51, -1.06, 46.18], [-11.16, -8.92, 46.24], [-11.98, -7.59, 44.1], [-4.19, -7.64, 44.1], [-1.55, -3.68, 41.98], [-11.14, -8.94, 41.98], [-11.98, -7.59, 39.85], [-11.14, -5.03, 39.85], [-8.5, -1.07, 37.73], [-11.14, -8.94, 37.73], [-11.98, -7.59, 35.61], [-4.19, -7.64, 35.61], [-8.52, -1.1, 33.45], [-11.1, -9.0, 33.56], [-11.84, -7.75, 31.39], [-4.07, -7.73, 31.48], [-8.72, -1.15, 29.04], [-11.36, -8.84, 29.07], [-8.75, -8.54, 49.95], [-7.78, -6.2, 50.67], [-8.52, -5.0, 48.42], [-11.15, -5.05, 48.31], [-8.51, -8.88, 46.18], [-7.68, -6.31, 46.24], [-8.5, -4.98, 44.1], [-11.14, -5.03, 44.1], [-8.5, -1.07, 41.98], [-7.66, -6.33, 41.98], [-8.5, -4.98, 39.85], [-7.66, -2.42, 39.85], [-8.5, -8.89, 37.73], [-7.66, -6.33, 37.73], [-8.5, -4.98, 35.61], [-11.14, -5.03, 35.61], [-8.46, -8.93, 33.41], [-7.66, -6.34, 33.51], [-8.48, -4.93, 31.43], [-11.11, -5.12, 31.42], [-8.72, -8.62, 29.03], [-7.72, -6.11, 29.22]], "largest_force_eV_per_A": 0.032}, "notes_on_the_results": {"warnings": ["r²SCAN all but closes InAs's gap, so its edges are less sure.", "In r²SCAN's narrower gaps the two crystals' bands overlap, so charge that passes between them may make the offsets too small."]}, "run_times": ["structure search with the learned potential PET-MAD and D3 (250 atoms): 448 s on 16 vCPUs (AMD EPYC).", "r²SCAN+rVV10 potentials and edges of a bulk crystal in our DFT code, 2 runs (2 atoms): 4 s each on 16 vCPUs (AMD EPYC).", "HSE06 band edges of a bulk crystal in our DFT code (2 atoms): 8 s on 16 vCPUs (AMD EPYC).", "HSE06 band edges of a bulk crystal in our DFT code (2 atoms): 6 s on 16 vCPUs (AMD EPYC).", "r²SCAN+rVV10 relaxation of a slab in our DFT code, 3 runs (88 to 250 atoms): 190 to 1,462 s each on 16 vCPUs (Intel Xeon).", "r²SCAN+rVV10 single point of a slab in our DFT code, 3 runs (88 to 250 atoms): 77 to 766 s each on 16 vCPUs (Intel Xeon)."]}